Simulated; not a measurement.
{"material": "Fm-3m CoSi₂(110) on Pcca BiGaO₃(001)", "family": "metals on semiconductors and insulators", "design": {"substrate": "BiGaO3", "film": "CoSi2", "fit": 1}, "method": "One abrupt interface between two stoichiometric slabs in vacuum, at 0 K, with the film strained to the substrate. Indices are on the axes of each space group's standard setting. Each crystal was relaxed beforehand in r²SCAN+rVV10 in VASP. The learned potential PET-MAD ranked its faces and endings, and with D3 chose the arrangement, and but for magnetic metals and some other magnets set the film's thinning and inner displacements and each slab's far face, which DFT holds as they are. r²SCAN+rVV10 in our DFT code (PAW, 480 eV, dipole correction) relaxed up to 6 Å on each side of the interface, and the same atoms of each slab alone, for up to three pairs of endings. The values are those of the pair with the highest work of separation less the cost of its two cuts, which is the potential's less what the bare slabs gain in DFT. Band edges are those of the unstrained bulk crystals in HSE06, plus any spin–orbit shift from r²SCAN in VASP, lined up by the atoms' potentials in each slab's middle, and followed to the interface along any field there.", "check_against_measurements": {"summary": "The barriers were compared with published measurements on 249 pairs, whatever face was measured and with a pair's two barriers related by its measured gap, and were 0.45 eV off for electrons and 0.53 for holes (root mean square), with the largest misses on wide gaps. Their differences between two substrates under one metal beat predicting none, though for electrons only narrowly without the gaps of over 5 eV, but those between two metals on one substrate didn't: they were 0.44 eV off against 0.38, though 70% of those measured at 0.2 eV or more had the right sign. The works were compared with those of 62 pairs, mostly from liquid drops on ceramics or glass and then raised by 28% (the median by which the solid metals' calculated surface energies exceed their liquids' measured surface tensions), and were 0.76 J/m² too high on average, most of all on nitrides, SiC and diamond, and their differences were worse than predicting none (1.04 against 0.54 J/m²). The dipole is unchecked. Where two metals' barriers were calculated to differ by 0.65 eV or more, the measured difference was typically a third of that, so a ranking of metals is the calculation's, and may not hold in real contacts. The 25 electron barriers that were calculated at 0.6 eV or less, with 1.5 eV or more for holes, were 0.5 eV too low on average. About a fifth of the library was added after this comparison: most of its magnets, ordered alloys and semimetals, every crystal of over 24 atoms, and those with Pr, Nd or a noble gas. Eleven electron barriers with those metals, seven of them Cr's, were then 0.77 eV off, or 0.43 without Cr on BN, which was 2.2 eV too low. Three more were stopped unfinished.", "properties": {"electron barrier": {"bar": "missed, with an error in a change of substrate of 0.63 eV, against a bar of 0.40 and 1.31 for predicting no change", "least_change_taken_as_resolved": "0.65 eV"}, "hole barrier": {"bar": "missed, with an error in a change of substrate of 0.80 eV, against a bar of 0.40 and 1.71 for predicting no change", "least_change_taken_as_resolved": "0.8 eV"}}, "failed": {"a barrier's change between two metals on one substrate": "an error of 0.44 eV, against a bar of 0.40 and 0.38 for predicting no change", "work of separation": "an error in a change of 1.04 J/m², against a bar of 0.45 and 0.54 for predicting no change"}}, "known_limit": "Against measurements of liquid metals on crystals with a gap, this method's works of separation did worse than predicting no change. They are those of ideal, clean faces, and can be many times the measured ones, above all on diamond, SiC and nitrides.", "warnings": ["Nothing tests how far the two crystals would react in time, or whether this interface could be grown. Other faces, endings or oxygen contents can give very different values."], "caution": "Some of these results are doubtful; see the notes after them.", "substrate": {"formula": "BiGaO3", "space_group": "Pcca", "lattice_lengths_A": [5.413, 5.143, 9.878], "face": "(001)", "cells_in_the_ending": 1, "outer_planes_before_relaxing": "O, BiGa at 1.2 Å, O₂ at 2.0 Å, O₂ at 3.0 Å (the cut goes through a plane of O₂, and leaves it partly filled, with O)", "on_the_relaxed_bare_face": "each element's outermost atom lies at a depth of 0.0 Å for O, 1.0 Å for Bi and 1.3 Å for Ga", "hse06_gap_eV": 2.94, "r2scan_rvv10_gap_without_spin_orbit_coupling_eV": 2.34, "spin_orbit_coupling_included": true, "bare_ionisation_energy_eV": 7.15, "bare_electron_affinity_eV": 4.21}, "film": {"formula": "CoSi2", "space_group": "Fm-3m", "lattice_lengths_A": [5.308, 5.308, 5.308], "face": "(110)", "cells_in_the_ending": 1, "outer_planes_before_relaxing": "CoSi₂, CoSi₂ at 1.9 Å", "on_the_relaxed_bare_face": "each element's outermost atom lies at a depth of 0.0 Å for Co and 0.1 Å for Si", "note": "The lattice lengths are the unstrained crystal's, and the bare levels the strained film's.", "bare_work_function_eV": 5.1}, "fit": "3 cells of CoSi₂(110) on 2 of BiGaO₃(001), with [001] along [010], in 55.7 Å² and 143 atoms; the film is strained by −3.1% and −3.9% in the plane and +2.6% along its normal", "values": {"electron_barrier_eV": 0.81, "hole_barrier_eV": 2.13, "work_of_separation_J_per_m2": 1.44, "shortest_distance_across_A": 1.69, "interface_dipole_eV": 0.08}, "standard_errors": {}, "definitions": {"electron_barrier_eV": "The substrate's conduction edge less the Fermi level.", "hole_barrier_eV": "The Fermi level less the substrate's valence edge.", "work_of_separation_J_per_m2": "The energy to part the interface into two relaxed slabs, with the film still strained.", "shortest_distance_across_A": "The shortest distance between an atom of the substrate and one of the film.", "interface_dipole_eV": "How far joining raises the film's levels against the substrate's, from where a common vacuum level puts them."}, "search": ["the learned potential PET-MAD, with D3's dispersion, relaxed 32 placings, and has a work of separation of 1.51 J/m² for this one", "BiGaO₃ ends, before relaxing and in one cell of its face, in O, BiGa at 1.2 Å, O₂ at 2.0 Å, O₂ at 3.0 Å (the cut goes through a plane of O₂, and leaves it partly filled, with O)", "CoSi₂ ends, before relaxing and in one cell of its face, in CoSi₂, CoSi₂ at 1.9 Å"], "other_endings": [], "bonding": "shortest distance across 1.69 Å (Si–O, the film's atom first); contacts within 1.17 times their covalent radii and 0.7 Å of both atoms' shortest: Si–O 7.2 per nm² at 1.69–1.71 Å, Si–Ga 1.8 per nm² at 2.52 Å, Co–Ga 3.6 per nm² at 2.55–2.89 Å, Co–Bi 1.8 per nm² at 3.13 Å", "structure": {"cell_A": [[5.143, 0.0, 0.0], [0.0, 10.827, 0.0], [0.0, 0.0, 46.08]], "symbols": "O Ga Bi O O O O Bi Ga O O Ga Bi O O O O Bi Ga O O Ga Bi O O O O Bi Ga O O Ga Bi O O O O Bi Ga O O Ga Bi O O O O Bi Ga O O Ga Bi O O O O Bi Ga O O Ga Bi O O O O Bi Ga O O Ga Bi O O O O Bi Ga O Co Si Si Co Si Si Co Si Si Co Si Si Co Si Si Co Si Si Co Si Si Co Si Si Co Si Si Co Si Si Co Si Si Co Si Si Co Si Si Co Si Si Co Si Si Co Si Si Co Si Si Co Si Si Co Si Si Co Si Si Co Si Si", "substrate_atoms": 80, "positions_from_the_learned_potential_A": [[3.4, 3.03, 6.82], [2.71, 2.04, 8.16], [4.87, 4.15, 7.83], [0.92, 2.18, 8.48], [3.63, 0.54, 8.75], [3.62, 3.26, 9.45], [0.88, 4.85, 9.94], [5.06, 1.34, 10.25], [2.45, 4.16, 10.59], [1.88, 2.68, 11.6], [3.31, 10.82, 11.66], [2.57, 1.35, 12.72], [0.0, 4.06, 12.98], [1.19, 0.51, 13.6], [3.96, 2.19, 13.6], [3.96, 4.9, 14.61], [1.19, 3.22, 14.61], [0.0, 1.35, 15.23], [2.57, 4.06, 15.5], [3.29, 2.71, 16.58], [1.85, 0.0, 16.58], [2.57, 1.35, 17.66], [0.0, 4.06, 17.92], [1.19, 2.19, 18.54], [3.96, 0.51, 18.54], [3.96, 3.22, 19.55], [1.19, 4.9, 19.55], [0.0, 1.35, 20.17], [2.57, 4.06, 20.44], [1.97, 2.75, 21.63], [3.28, 0.01, 21.57], [2.46, 1.28, 22.69], [5.05, 3.84, 22.92], [0.85, 0.53, 23.19], [3.44, 2.07, 24.12], [3.63, 4.83, 24.29], [0.97, 3.25, 24.67], [4.99, 0.98, 25.25], [2.68, 3.57, 25.32], [0.93, 9.8, 26.68], [3.4, 8.44, 6.82], [2.71, 7.45, 8.16], [4.87, 9.56, 7.83], [0.92, 7.59, 8.48], [3.63, 5.96, 8.75], [3.62, 8.67, 9.45], [0.88, 10.26, 9.94], [5.06, 6.75, 10.25], [2.45, 9.57, 10.59], [1.88, 8.09, 11.6], [3.31, 5.4, 11.66], [2.57, 6.77, 12.72], [0.0, 9.47, 12.98], [1.19, 5.93, 13.6], [3.96, 7.61, 13.6], [3.96, 10.31, 14.61], [1.19, 8.63, 14.61], [0.0, 6.77, 15.23], [2.57, 9.47, 15.5], [3.29, 8.12, 16.58], [1.85, 5.41, 16.58], [2.57, 6.77, 17.66], [0.0, 9.47, 17.92], [1.19, 7.61, 18.54], [3.96, 5.93, 18.54], [3.96, 8.63, 19.55], [1.19, 10.31, 19.55], [0.0, 6.77, 20.17], [2.57, 9.47, 20.44], [1.85, 8.1, 21.46], [3.35, 5.42, 21.43], [2.44, 6.64, 22.47], [5.06, 9.39, 22.8], [0.87, 5.8, 23.0], [3.57, 7.58, 23.59], [3.78, 10.07, 24.47], [1.13, 8.43, 24.35], [5.0, 6.58, 24.92], [2.79, 8.6, 25.19], [0.95, 5.52, 26.78], [3.53, 0.45, 39.26], [4.89, 2.26, 39.21], [2.18, 2.26, 39.22], [0.96, 2.26, 37.25], [2.3, 0.45, 37.36], [4.78, 0.45, 37.37], [3.54, 0.45, 35.43], [4.86, 2.25, 35.38], [2.22, 2.25, 35.38], [0.97, 2.26, 33.49], [2.3, 0.45, 33.49], [4.79, 0.45, 33.49], [3.54, 0.44, 31.58], [4.84, 2.25, 31.63], [2.24, 2.25, 31.62], [0.97, 2.28, 29.8], [2.27, 0.45, 29.69], [4.79, 0.45, 29.67], [3.53, 0.54, 27.84], [4.91, 2.28, 27.9], [2.08, 2.21, 27.75], [3.53, 4.06, 39.26], [4.89, 5.87, 39.21], [2.18, 5.87, 39.22], [0.96, 5.87, 37.25], [2.3, 4.06, 37.36], [4.78, 4.06, 37.37], [3.54, 4.06, 35.43], [4.86, 5.86, 35.38], [2.22, 5.86, 35.38], [0.97, 5.87, 33.49], [2.3, 4.06, 33.49], [4.79, 4.06, 33.49], [3.54, 4.07, 31.57], [4.86, 5.87, 31.59], [2.22, 5.87, 31.58], [0.95, 5.88, 29.7], [2.29, 4.07, 29.63], [4.77, 4.06, 29.66], [3.46, 3.94, 27.69], [4.79, 5.77, 27.84], [2.29, 5.82, 27.73], [3.53, 7.67, 39.26], [4.89, 9.48, 39.21], [2.18, 9.47, 39.22], [0.96, 9.47, 37.25], [2.3, 7.67, 37.36], [4.78, 7.67, 37.37], [3.54, 7.67, 35.43], [4.86, 9.47, 35.38], [2.22, 9.47, 35.38], [0.97, 9.47, 33.49], [2.3, 7.67, 33.49], [4.79, 7.67, 33.49], [3.54, 7.67, 31.5], [4.86, 9.46, 31.59], [2.22, 9.46, 31.58], [0.96, 9.45, 29.68], [2.3, 7.67, 29.51], [4.75, 7.68, 29.49], [3.49, 7.7, 27.48], [4.79, 9.53, 27.74], [2.23, 9.56, 27.75]], "relaxed_positions_A": [[3.4, 3.03, 6.82], [2.71, 2.04, 8.16], [4.87, 4.15, 7.83], [0.92, 2.18, 8.48], [3.63, 0.54, 8.75], [3.62, 3.26, 9.45], [0.88, 4.85, 9.94], [5.06, 1.34, 10.25], [2.45, 4.16, 10.59], [1.88, 2.68, 11.6], [3.31, 10.82, 11.66], [2.57, 1.35, 12.72], [0.0, 4.06, 12.98], [1.19, 0.51, 13.6], [3.96, 2.19, 13.6], [3.96, 4.9, 14.61], [1.19, 3.22, 14.61], [0.0, 1.35, 15.23], [2.57, 4.06, 15.5], [3.29, 2.71, 16.58], [1.85, 0.0, 16.58], [2.57, 1.35, 17.66], [0.0, 4.06, 17.92], [1.19, 2.19, 18.54], [3.96, 0.51, 18.54], [3.96, 3.22, 19.55], [1.19, 4.9, 19.55], [0.0, 1.35, 20.17], [2.57, 4.06, 20.44], [1.91, 2.74, 21.6], [3.26, 0.02, 21.55], [2.42, 1.27, 22.64], [4.96, 3.9, 22.87], [0.82, 0.5, 23.19], [3.42, 2.08, 24.02], [3.59, 4.83, 24.34], [0.88, 3.22, 24.56], [4.94, 0.97, 25.19], [2.6, 3.51, 25.21], [0.88, 9.85, 26.76], [3.4, 8.44, 6.82], [2.71, 7.45, 8.16], [4.87, 9.56, 7.83], [0.92, 7.59, 8.48], [3.63, 5.96, 8.75], [3.62, 8.67, 9.45], [0.88, 10.26, 9.94], [5.06, 6.75, 10.25], [2.45, 9.57, 10.59], [1.88, 8.09, 11.6], [3.31, 5.4, 11.66], [2.57, 6.77, 12.72], [0.0, 9.47, 12.98], [1.19, 5.93, 13.6], [3.96, 7.61, 13.6], [3.96, 10.31, 14.61], [1.19, 8.63, 14.61], [0.0, 6.77, 15.23], [2.57, 9.47, 15.5], [3.29, 8.12, 16.58], [1.85, 5.41, 16.58], [2.57, 6.77, 17.66], [0.0, 9.47, 17.92], [1.19, 7.61, 18.54], [3.96, 5.93, 18.54], [3.96, 8.63, 19.55], [1.19, 10.31, 19.55], [0.0, 6.77, 20.17], [2.57, 9.47, 20.44], [1.87, 8.11, 21.49], [3.34, 5.42, 21.46], [2.43, 6.64, 22.5], [5.04, 9.35, 22.81], [0.83, 5.83, 22.97], [3.58, 7.54, 23.65], [3.73, 10.06, 24.44], [1.09, 8.45, 24.38], [5.04, 6.59, 25.01], [2.78, 8.57, 25.2], [0.92, 5.37, 26.88], [3.72, 0.45, 39.36], [5.08, 2.26, 39.32], [2.37, 2.26, 39.32], [1.16, 2.26, 37.35], [2.49, 0.45, 37.46], [4.97, 0.45, 37.47], [3.73, 0.45, 35.54], [5.05, 2.26, 35.48], [2.41, 2.26, 35.48], [1.16, 2.26, 33.59], [2.49, 0.45, 33.59], [4.98, 0.45, 33.59], [3.73, 0.47, 31.68], [5.09, 2.26, 31.64], [2.41, 2.26, 31.69], [1.34, 2.28, 29.61], [2.38, 0.35, 29.9], [4.96, 0.5, 29.75], [3.47, 0.68, 28.02], [5.01, 2.28, 27.94], [2.03, 2.12, 27.23], [3.72, 4.06, 39.36], [5.08, 5.87, 39.32], [2.37, 5.87, 39.32], [1.16, 5.87, 37.35], [2.49, 4.06, 37.46], [4.97, 4.06, 37.47], [3.73, 4.06, 35.54], [5.05, 5.86, 35.48], [2.41, 5.86, 35.48], [1.16, 5.87, 33.59], [2.49, 4.06, 33.59], [4.98, 4.06, 33.59], [3.73, 4.05, 31.68], [5.02, 5.85, 31.74], [2.39, 5.9, 31.67], [1.01, 5.92, 29.79], [2.39, 4.18, 29.9], [4.93, 4.0, 29.76], [3.38, 3.78, 27.98], [4.75, 5.66, 27.93], [2.27, 5.8, 27.8], [3.72, 7.67, 39.36], [5.08, 9.48, 39.32], [2.37, 9.48, 39.32], [1.16, 9.48, 37.35], [2.49, 7.67, 37.46], [4.97, 7.67, 37.47], [3.73, 7.67, 35.54], [5.05, 9.47, 35.48], [2.41, 9.47, 35.48], [1.16, 9.47, 33.59], [2.49, 7.67, 33.59], [4.98, 7.67, 33.59], [3.77, 7.67, 31.48], [5.03, 9.49, 31.72], [2.4, 9.44, 31.67], [1.03, 9.42, 29.77], [2.39, 7.68, 29.57], [4.82, 7.68, 29.38], [3.48, 7.69, 27.49], [4.76, 9.61, 27.85], [2.25, 9.61, 27.76]], "largest_force_eV_per_A": 0.058}, "notes_on_the_results": {"warnings": ["BiGaO₃'s bare levels, and so the dipole, are those of its partly filled plane, and may be far from a real surface's. So may the line-up, where the crystals hardly bond.", "The joined cell has rearranged, moving an atom of O in BiGaO₃ by 1.4 Å, and another search could end elsewhere.", "The crystals have begun to react or mix, and the values include that. These atoms have lost at least half of their shortest bonds to their own crystal, and are bonded to the other: 2 O of BiGaO₃ (from Ga to Si)."]}, "run_times": ["structure search with the learned potential PET-MAD and D3 (143 atoms): 500 s on 16 vCPUs (AMD EPYC).", "r²SCAN+rVV10 potentials and edges of a bulk crystal in our DFT code (20 atoms): 7 s on 16 vCPUs (AMD EPYC).", "HSE06 band edges of a bulk crystal in our DFT code (20 atoms): 26 s on 60 vCPUs (AMD EPYC).", "r²SCAN+rVV10 relaxation of a slab in our DFT code, 3 runs (63 to 143 atoms): 70 to 1,177 s each on 16 vCPUs (Intel Xeon).", "r²SCAN+rVV10 single point of a slab in our DFT code, 3 runs (63 to 143 atoms): 44 to 362 s each on 16 vCPUs (Intel Xeon)."]}